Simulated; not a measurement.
{"material": "Fm-3m TbN(100) on P2₁/c La₂SiO₅(100)", "family": "junctions of semiconductors and insulators", "design": {"substrate": "La2SiO5", "film": "TbN", "fit": 1}, "method": "One abrupt interface between two stoichiometric slabs in vacuum, at 0 K, with the film strained to the substrate. Indices are on the axes of each space group's standard setting. Each crystal was relaxed beforehand in r²SCAN+rVV10 in VASP. The learned potential PET-MAD ranked its faces and endings, and with D3 chose the arrangement, and but for magnetic metals and some other magnets set the film's thinning and inner displacements and each slab's far face, which DFT holds as they are. r²SCAN+rVV10 in our DFT code (PAW, 480 eV, dipole correction) relaxed up to 6 Å on each side of the interface, and the same atoms of each slab alone, for up to three pairs of endings. The values are those of the pair with the highest work of separation less the cost of its two cuts, which is the potential's less what the bare slabs gain in DFT. Band edges are those of the unstrained bulk crystals in HSE06, plus any spin–orbit shift from r²SCAN in VASP, lined up by the atoms' potentials in each slab's middle, and followed to the interface along any field there.", "check_against_measurements": {"summary": "The valence offsets were compared with published measurements on 103 pairs, whatever face was measured, and the conduction offsets on 40, many of them derived from measured gaps. They were 0.91 and 0.93 eV off (root mean square). Half of the valence offsets were within 0.38 eV, but 19 missed by over 1 eV, and the worst by 3.9 eV. Sorted afterwards, those with a face that is said to be made neutral by a partly filled plane, or with a warning of a field, did no better than predicting no change, and those with a gap of over 6 eV were about 1.2 eV off. The work and the dipole are unchecked. About a fifth of the library was added after this comparison: most of its magnets, ordered alloys and semimetals, every crystal of over 24 atoms, and those with Pr, Nd or a noble gas.", "properties": {"valence offset": {"bar": "missed, with a mean error in a change of 0.92 eV, against a bar of 0.35 and 1.76 for predicting no change", "least_change_taken_as_resolved": "0.95 eV"}, "conduction offset": {"bar": "missed, with a mean error in a change of 0.70 eV, against a bar of 0.35 and 1.42 for predicting no change", "least_change_taken_as_resolved": "0.95 eV"}}}, "known_limit": "Where our DFT code holds a lanthanide's 4f shell in the core, it uses pslibrary's PAW files with an added f projector. That projector was set by agreement with VASP, so a repeat in VASP isn't wholly independent.", "warnings": ["The 4f electrons of Tb are held in the core, as for a trivalent atom, by pslibrary's PAW files with an added f projector that was set by agreement with VASP.", "Only those faces of La₂SiO₅ that have small cells were tried, so it may have one of lower energy.", "Nothing tests how far the two crystals would react in time, or whether this interface could be grown. Other faces, endings or oxygen contents can give very different values."], "substrate": {"formula": "La2SiO5", "space_group": "P2_1/c", "lattice_lengths_A": [9.279, 7.502, 7.012], "face": "(100)", "cells_in_the_ending": 1, "outer_planes_before_relaxing": "La₂O₂, O₂ at 0.4 Å, Si₂O₂ at 1.0 Å, O₄ at 2.6 Å", "on_the_relaxed_bare_face": "each element's outermost atom lies at a depth of 0.0 Å for O, 0.1 Å for La and 0.6 Å for Si", "hse06_gap_eV": 6.24, "r2scan_rvv10_gap_without_spin_orbit_coupling_eV": 5.07, "spin_orbit_coupling_included": true, "bare_ionisation_energy_eV": 6.04, "bare_electron_affinity_eV": -0.2}, "film": {"formula": "TbN", "space_group": "Fm-3m", "lattice_lengths_A": [4.916, 4.916, 4.916], "face": "(100)", "cells_in_the_ending": 1, "outer_planes_before_relaxing": "TbN, TbN at 2.5 Å", "on_the_relaxed_bare_face": "each element's outermost atom lies at a depth of 0.0 Å for Tb and 0.1 Å for N", "note": "The lattice lengths are the unstrained crystal's, and the bare levels the strained film's.", "hse06_gap_eV": 0.73, "r2scan_rvv10_gap_without_spin_orbit_coupling_eV": 0.28, "spin_orbit_coupling_included": true, "bare_ionisation_energy_eV": 3.49, "bare_electron_affinity_eV": 2.76}, "fit": "9 cells of TbN(100) on 2 of La₂SiO₅(100), with [01-1] along [01-1], in 105.2 Å² and 354 atoms; the film is strained by +1.7% and −4.9% in the plane and +1.1% along its normal", "values": {"valence_offset_eV": 3.22, "conduction_offset_eV": -2.29, "work_of_separation_J_per_m2": 0.96, "shortest_distance_across_A": 2.31, "interface_dipole_eV": 0.67, "alignment": "straddling (type I), with the lower conduction edge in TbN and the higher valence edge in TbN"}, "standard_errors": {}, "definitions": {"valence_offset_eV": "The film's valence edge less the substrate's.", "conduction_offset_eV": "The film's conduction edge less the substrate's.", "work_of_separation_J_per_m2": "The energy to part the interface into two relaxed slabs, with the film still strained.", "shortest_distance_across_A": "The shortest distance between an atom of the substrate and one of the film.", "interface_dipole_eV": "How far joining raises the film's levels against the substrate's, from where a common vacuum level puts them."}, "search": ["the learned potential PET-MAD, with D3's dispersion, relaxed 32 placings, and has a work of separation of 1.05 J/m² for this one", "La₂SiO₅ ends, before relaxing and in one cell of its face, in La₂O₂, O₂ at 0.4 Å, Si₂O₂ at 1.0 Å, O₄ at 2.6 Å", "TbN ends, before relaxing and in one cell of its face, in TbN, TbN at 2.5 Å", "the potential has no spin, and was given Y in place of Tb"], "other_endings": [], "bonding": "shortest distance across 2.31 Å (Tb–O, the film's atom first); contacts within 1.17 times their covalent radii and 0.7 Å of both atoms' shortest: Tb–O 5.7 per nm² at 2.31–2.51 Å, N–La 2.9 per nm² at 2.45–2.79 Å, Tb–La 1.9 per nm² at 3.23–3.24 Å", "structure": {"cell_A": [[7.012, 7.502, 0.0], [-7.012, 7.502, 0.0], [0.0, 0.0, 60.48]], "symbols": "O O La La O O Si Si O O O O O O La La La La O O O O O O Si Si O O La La O O O O La La O O Si Si O O O O O O La La La La O O O O O O Si Si O O La La O O O O La La O O Si Si O O O O O O La La La La O O O O O O Si Si O O La La O O O O La La O O Si Si O O O O O O La La La La O O O O O O Si Si O O La La O O O O La La O O Si Si O O O O O O La La La La O O O O O O Si Si O O La La O O O O La La O O Si Si O O O O O O La La La La O O O O O O Si Si O O La La O O Tb N Tb N Tb N Tb N Tb N Tb N Tb N Tb N Tb N Tb N Tb N Tb N Tb N Tb N Tb N Tb N Tb N Tb N Tb N Tb N Tb N Tb N Tb N Tb N Tb N Tb N Tb N Tb N Tb N Tb N Tb N Tb N Tb N Tb N Tb N Tb N Tb N Tb N Tb N Tb N Tb N Tb N Tb N Tb N Tb N Tb N Tb N Tb N Tb N Tb N Tb N Tb N Tb N Tb N Tb N Tb N Tb N Tb N Tb N Tb N Tb N Tb N Tb N Tb N Tb N Tb N Tb N Tb N Tb N Tb N Tb N Tb N Tb N Tb N Tb N Tb N Tb N Tb N Tb N Tb N Tb N", "substrate_atoms": 192, "positions_from_the_learned_potential_A": [[-3.82, 9.56, 6.95], [-0.32, 9.19, 6.96], [3.08, 4.42, 6.93], [-0.43, 14.33, 6.93], [-1.63, 11.69, 6.91], [1.88, 7.06, 6.91], [-4.02, 8.07, 7.54], [-0.51, 10.67, 7.55], [0.81, 4.18, 7.58], [4.32, 7.07, 7.58], [-4.26, 8.32, 9.19], [-0.76, 10.43, 9.19], [3.13, 4.63, 9.18], [-0.37, 14.11, 9.18], [0.79, 4.69, 10.07], [4.3, 6.56, 10.07], [-2.99, 10.24, 10.31], [0.52, 1.01, 10.31], [1.76, 2.82, 11.2], [-1.75, 8.43, 11.2], [2.02, 6.49, 11.26], [-1.49, 12.26, 11.26], [-2.89, 10.72, 12.78], [-6.4, 8.03, 12.78], [1.83, 6.92, 12.83], [-1.68, 11.84, 12.83], [-0.41, 10.97, 13.41], [-3.92, 7.78, 13.41], [1.92, 2.6, 13.62], [-1.58, 8.66, 13.62], [1.59, 5.65, 13.78], [5.09, 5.61, 13.78], [0.29, 1.86, 15.41], [-3.22, 9.4, 15.41], [-0.05, 12.41, 15.57], [3.46, 6.35, 15.57], [2.29, 4.03, 15.79], [5.79, 7.22, 15.79], [0.05, 0.58, 16.37], [-3.46, 10.67, 16.37], [-2.25, 11.78, 16.42], [1.26, 6.97, 16.42], [-0.15, 8.5, 17.95], [-3.66, 10.26, 17.95], [0.12, 4.7, 18.0], [3.62, 6.55, 18.0], [-2.15, 12.19, 18.89], [1.36, 6.57, 18.89], [1.06, 2.82, 19.1], [-2.44, 8.44, 19.1], [-1.2, 10.3, 19.99], [-4.71, 8.45, 19.99], [6.07, 6.51, 20.04], [2.57, 4.74, 20.04], [1.16, 3.22, 21.57], [-2.35, 8.03, 21.57], [5.88, 6.92, 21.62], [2.37, 4.34, 21.62], [-3.38, 10.97, 22.2], [0.13, 0.28, 22.2], [-1.04, 10.1, 22.42], [-4.55, 8.66, 22.42], [-1.37, 13.15, 22.58], [2.13, 5.61, 22.58], [-2.68, 9.36, 24.21], [0.83, 1.89, 24.21], [4.0, 4.91, 24.37], [0.5, 6.35, 24.37], [-0.67, 11.53, 24.58], [2.83, 7.22, 24.58], [-2.91, 8.09, 25.16], [0.59, 3.17, 25.16], [1.8, 4.28, 25.21], [5.31, 6.97, 25.21], [-3.08, 8.48, 26.74], [0.38, 2.78, 26.74], [4.11, 4.83, 26.93], [0.62, 6.53, 26.75], [1.79, 4.69, 27.73], [5.46, 6.56, 27.78], [-1.85, 10.36, 27.87], [-5.32, 8.45, 27.88], [-4.14, 10.3, 28.71], [-0.61, 8.43, 28.77], [1.95, 6.54, 29.3], [-0.18, 12.07, 28.79], [-2.0, 11.09, 30.18], [-5.3, 8.08, 30.39], [2.95, 6.95, 30.55], [-0.64, 11.98, 30.39], [0.7, 3.23, 30.86], [-2.9, 7.85, 31.3], [-3.98, 10.36, 31.03], [-0.41, 7.85, 31.08], [3.35, 5.65, 31.4], [-0.76, 13.51, 30.83], [3.19, 9.56, 6.95], [-0.32, 1.68, 6.96], [-3.93, 4.42, 6.93], [-0.43, 6.83, 6.93], [-1.63, 4.18, 6.91], [-5.14, 7.06, 6.91], [3.0, 8.07, 7.54], [-0.51, 3.17, 7.55], [0.81, 11.68, 7.58], [-2.7, 7.07, 7.58], [2.75, 8.32, 9.19], [-0.76, 2.93, 9.19], [-3.88, 4.63, 9.18], [-0.37, 6.61, 9.18], [0.79, 12.2, 10.07], [-2.71, 6.56, 10.07], [4.02, 10.24, 10.31], [0.52, 8.51, 10.31], [1.76, 10.32, 11.2], [5.26, 8.43, 11.2], [-4.99, 6.49, 11.26], [-1.49, 4.76, 11.26], [-2.89, 3.22, 12.78], [0.61, 8.03, 12.78], [-5.18, 6.92, 12.83], [-1.68, 4.34, 12.83], [-0.41, 3.47, 13.41], [3.09, 7.78, 13.41], [1.92, 10.1, 13.62], [5.43, 8.66, 13.62], [1.59, 13.15, 13.78], [-1.92, 5.61, 13.78], [0.29, 9.36, 15.41], [3.79, 9.4, 15.41], [-0.05, 4.91, 15.57], [-3.55, 6.35, 15.57], [2.29, 11.53, 15.79], [-1.22, 7.22, 15.79], [0.05, 8.09, 16.37], [3.55, 10.67, 16.37], [-2.25, 4.28, 16.42], [-5.75, 6.97, 16.42], [-0.15, 0.99, 17.95], [3.36, 10.26, 17.95], [0.12, 12.2, 18.0], [-3.39, 6.55, 18.0], [-2.15, 4.69, 18.89], [-5.66, 6.57, 18.89], [1.06, 10.32, 19.1], [4.57, 8.44, 19.1], [-1.2, 2.8, 19.99], [2.3, 8.45, 19.99], [-0.94, 6.51, 20.04], [2.57, 12.25, 20.04], [1.16, 10.72, 21.57], [4.66, 8.03, 21.57], [-1.13, 6.92, 21.62], [2.37, 11.84, 21.62], [3.64, 10.97, 22.2], [0.13, 7.78, 22.2], [-1.04, 2.6, 22.42], [2.47, 8.66, 22.42], [-1.37, 5.65, 22.58], [-4.88, 5.61, 22.58], [4.34, 9.36, 24.21], [0.83, 9.4, 24.21], [-3.01, 4.91, 24.37], [0.5, 13.85, 24.37], [-0.67, 4.03, 24.58], [-4.18, 7.22, 24.58], [4.1, 8.09, 25.16], [0.59, 10.67, 25.16], [1.8, 11.78, 25.21], [-1.7, 6.97, 25.21], [3.9, 8.47, 26.75], [0.4, 10.24, 26.72], [-2.82, 4.67, 26.81], [0.63, 14.07, 26.81], [1.92, 12.26, 27.64], [-1.61, 6.54, 27.65], [-1.98, 2.8, 27.99], [1.61, 8.43, 27.78], [2.68, 10.36, 28.8], [-0.53, 1.04, 28.69], [-3.76, 6.55, 29.02], [-0.57, 4.65, 28.94], [-1.89, 3.19, 30.65], [2.05, 8.1, 31.39], [-4.11, 6.96, 30.59], [-0.56, 4.19, 30.54], [0.27, 10.96, 31.3], [4.18, 7.77, 29.85], [2.62, 10.64, 31.15], [-0.66, 0.86, 30.91], [-4.52, 5.61, 31.39], [-0.59, 5.53, 31.45], [-0.36, 0.53, 53.57], [-5.03, 8.03, 53.52], [-5.03, 8.04, 51.16], [-0.36, 0.53, 51.18], [-2.69, 8.04, 48.7], [-5.03, 8.04, 48.7], [-5.03, 8.04, 46.22], [1.98, 3.03, 46.22], [-0.36, 0.53, 43.73], [-5.03, 8.04, 43.73], [-5.03, 8.04, 41.25], [-5.03, 5.53, 41.25], [-0.36, 0.53, 38.77], [-5.03, 8.04, 38.77], [-5.0, 7.99, 36.33], [-0.36, 0.54, 36.35], [-0.35, 0.49, 34.12], [-5.05, 8.08, 33.95], [1.98, 3.03, 53.57], [-2.69, 10.53, 53.52], [-2.69, 10.54, 51.16], [1.98, 3.03, 51.18], [-0.36, 10.54, 48.7], [-2.69, 10.54, 48.7], [-2.69, 10.54, 46.22], [4.32, 5.53, 46.22], [1.98, 3.03, 43.73], [-2.69, 10.54, 43.73], [-2.69, 10.54, 41.25], [-2.69, 8.04, 41.25], [1.98, 3.03, 38.77], [-2.69, 10.54, 38.77], [-2.67, 10.56, 36.26], [1.99, 3.03, 36.32], [1.92, 3.03, 34.06], [-2.75, 10.56, 33.62], [4.32, 5.53, 53.57], [-0.36, 13.03, 53.52], [-0.36, 13.04, 51.16], [4.32, 5.53, 51.18], [-5.03, 5.53, 48.7], [-0.36, 13.04, 48.7], [-0.36, 13.04, 46.22], [-0.36, 0.53, 46.22], [4.32, 5.53, 43.73], [-0.36, 13.04, 43.73], [-0.36, 13.04, 41.25], [-0.36, 10.54, 41.25], [4.32, 5.53, 38.77], [-0.36, 13.04, 38.77], [-0.37, 12.98, 36.27], [4.32, 5.53, 36.37], [4.27, 5.56, 33.52], [-0.37, 13.03, 33.98], [-5.03, 5.53, 53.57], [-2.69, 5.53, 53.52], [-2.69, 5.54, 51.16], [-5.03, 5.53, 51.18], [-0.36, 5.53, 48.7], [-2.69, 5.53, 48.7], [-2.69, 5.53, 46.22], [-2.69, 8.04, 46.22], [-5.03, 5.53, 43.73], [-2.69, 5.53, 43.73], [-2.69, 5.53, 41.25], [-2.69, 3.03, 41.25], [-5.03, 5.53, 38.77], [-2.69, 5.53, 38.77], [-2.7, 5.56, 36.29], [-5.03, 5.54, 36.33], [-5.01, 5.6, 33.71], [-2.69, 5.52, 34.02], [-2.69, 8.03, 53.57], [-0.36, 8.03, 53.52], [-0.36, 8.04, 51.16], [-2.69, 8.03, 51.18], [1.98, 8.04, 48.7], [-0.36, 8.04, 48.7], [-0.36, 8.04, 46.22], [-0.36, 10.54, 46.22], [-2.69, 8.04, 43.73], [-0.36, 8.04, 43.73], [-0.36, 8.04, 41.25], [-0.36, 5.53, 41.25], [-2.69, 8.04, 38.77], [-0.36, 8.04, 38.77], [-0.36, 8.03, 36.26], [-2.67, 8.09, 36.25], [-2.74, 8.0, 33.77], [-0.37, 8.07, 33.53], [-0.36, 10.53, 53.57], [1.98, 10.53, 53.52], [1.98, 10.54, 51.16], [-0.36, 10.53, 51.18], [-2.69, 3.03, 48.7], [1.98, 10.54, 48.7], [1.98, 10.54, 46.22], [-5.03, 5.53, 46.22], [-0.36, 10.54, 43.73], [1.98, 10.54, 43.73], [1.98, 10.54, 41.25], [1.98, 8.04, 41.25], [-0.36, 10.54, 38.77], [1.98, 10.54, 38.77], [1.96, 10.54, 36.26], [-0.36, 10.51, 36.2], [-0.34, 10.64, 33.66], [2.06, 10.55, 33.69], [-2.69, 3.03, 53.57], [-0.36, 3.03, 53.52], [-0.36, 3.04, 51.16], [-2.69, 3.03, 51.18], [1.98, 3.03, 48.7], [-0.36, 3.03, 48.7], [-0.36, 3.03, 46.22], [-0.36, 5.53, 46.22], [-2.69, 3.03, 43.73], [-0.36, 3.03, 43.73], [-0.36, 3.03, 41.25], [-0.36, 0.53, 41.25], [-2.69, 3.03, 38.77], [-0.36, 3.03, 38.77], [-0.36, 3.06, 36.38], [-2.7, 3.02, 36.31], [-2.63, 3.02, 34.03], [-0.36, 2.98, 34.03], [-0.36, 5.53, 53.57], [1.98, 5.53, 53.52], [1.98, 5.54, 51.16], [-0.36, 5.53, 51.18], [4.32, 5.53, 48.7], [1.98, 5.53, 48.7], [1.98, 5.53, 46.22], [1.98, 8.04, 46.22], [-0.36, 5.53, 43.73], [1.98, 5.53, 43.73], [1.98, 5.53, 41.25], [1.98, 3.03, 41.25], [-0.36, 5.53, 38.77], [1.98, 5.53, 38.77], [1.99, 5.56, 36.29], [-0.36, 5.56, 36.34], [-0.37, 5.44, 33.77], [1.95, 5.53, 34.03], [1.98, 8.03, 53.57], [4.32, 8.03, 53.52], [4.32, 8.04, 51.16], [1.98, 8.03, 51.18], [-0.36, 0.53, 48.7], [4.32, 8.04, 48.7], [4.32, 8.04, 46.22], [-2.69, 3.03, 46.22], [1.98, 8.04, 43.73], [4.32, 8.04, 43.73], [4.32, 8.04, 41.25], [4.32, 5.53, 41.25], [1.98, 8.04, 38.77], [4.32, 8.04, 38.77], [4.29, 7.97, 36.31], [1.97, 8.08, 36.24], [2.02, 7.99, 33.77], [4.36, 8.06, 33.86]], "relaxed_positions_A": [[-3.82, 9.56, 6.95], [-0.32, 9.19, 6.96], [3.08, 4.42, 6.93], [-0.43, 14.33, 6.93], [-1.63, 11.69, 6.91], [1.88, 7.06, 6.91], [-4.02, 8.07, 7.54], [-0.51, 10.67, 7.55], [0.81, 4.18, 7.58], [4.32, 7.07, 7.58], [-4.26, 8.32, 9.19], [-0.76, 10.43, 9.19], [3.13, 4.63, 9.18], [-0.37, 14.11, 9.18], [0.79, 4.69, 10.07], [4.3, 6.56, 10.07], [-2.99, 10.24, 10.31], [0.52, 1.01, 10.31], [1.76, 2.82, 11.2], [-1.75, 8.43, 11.2], [2.02, 6.49, 11.26], [-1.49, 12.26, 11.26], [-2.89, 10.72, 12.78], [-6.4, 8.03, 12.78], [1.83, 6.92, 12.83], [-1.68, 11.84, 12.83], [-0.41, 10.97, 13.41], [-3.92, 7.78, 13.41], [1.92, 2.6, 13.62], [-1.58, 8.66, 13.62], [1.59, 5.65, 13.78], [5.09, 5.61, 13.78], [0.29, 1.86, 15.41], [-3.22, 9.4, 15.41], [-0.05, 12.41, 15.57], [3.46, 6.35, 15.57], [2.29, 4.03, 15.79], [5.79, 7.22, 15.79], [0.05, 0.58, 16.37], [-3.46, 10.67, 16.37], [-2.25, 11.78, 16.42], [1.26, 6.97, 16.42], [-0.15, 8.5, 17.95], [-3.66, 10.26, 17.95], [0.12, 4.7, 18.0], [3.62, 6.55, 18.0], [-2.15, 12.19, 18.89], [1.36, 6.57, 18.89], [1.06, 2.82, 19.1], [-2.44, 8.44, 19.1], [-1.2, 10.3, 19.99], [-4.71, 8.45, 19.99], [6.07, 6.51, 20.04], [2.57, 4.74, 20.04], [1.16, 3.22, 21.57], [-2.35, 8.03, 21.57], [5.88, 6.92, 21.62], [2.37, 4.34, 21.62], [-3.38, 10.97, 22.2], [0.13, 0.28, 22.2], [-1.04, 10.1, 22.42], [-4.55, 8.66, 22.42], [-1.37, 13.15, 22.58], [2.13, 5.61, 22.58], [-2.68, 9.36, 24.21], [0.83, 1.89, 24.21], [4.0, 4.91, 24.37], [0.5, 6.35, 24.37], [-0.67, 11.53, 24.58], [2.83, 7.22, 24.58], [-2.91, 8.09, 25.16], [0.59, 3.17, 25.16], [1.8, 4.28, 25.21], [5.31, 6.97, 25.21], [-3.08, 8.49, 26.74], [0.37, 2.78, 26.74], [4.12, 4.83, 26.92], [0.63, 6.55, 26.74], [1.79, 4.68, 27.73], [5.46, 6.57, 27.8], [-1.85, 10.36, 27.87], [-5.32, 8.46, 27.91], [-4.14, 10.31, 28.7], [-0.61, 8.42, 28.78], [2.01, 6.53, 29.26], [-0.19, 12.09, 28.79], [-1.99, 11.07, 30.17], [-5.3, 8.08, 30.4], [2.96, 6.96, 30.54], [-0.64, 11.98, 30.38], [0.72, 3.27, 30.87], [-2.9, 7.86, 31.3], [-3.96, 10.38, 31.06], [-0.43, 7.9, 31.13], [3.35, 5.66, 31.4], [-0.78, 13.51, 30.84], [3.19, 9.56, 6.95], [-0.32, 1.68, 6.96], [-3.93, 4.42, 6.93], [-0.43, 6.83, 6.93], [-1.63, 4.18, 6.91], [-5.14, 7.06, 6.91], [3.0, 8.07, 7.54], [-0.51, 3.17, 7.55], [0.81, 11.68, 7.58], [-2.7, 7.07, 7.58], [2.75, 8.32, 9.19], [-0.76, 2.93, 9.19], [-3.88, 4.63, 9.18], [-0.37, 6.61, 9.18], [0.79, 12.2, 10.07], [-2.71, 6.56, 10.07], [4.02, 10.24, 10.31], [0.52, 8.51, 10.31], [1.76, 10.32, 11.2], [5.26, 8.43, 11.2], [-4.99, 6.49, 11.26], [-1.49, 4.76, 11.26], [-2.89, 3.22, 12.78], [0.61, 8.03, 12.78], [-5.18, 6.92, 12.83], [-1.68, 4.34, 12.83], [-0.41, 3.47, 13.41], [3.09, 7.78, 13.41], [1.92, 10.1, 13.62], [5.43, 8.66, 13.62], [1.59, 13.15, 13.78], [-1.92, 5.61, 13.78], [0.29, 9.36, 15.41], [3.79, 9.4, 15.41], [-0.05, 4.91, 15.57], [-3.55, 6.35, 15.57], [2.29, 11.53, 15.79], [-1.22, 7.22, 15.79], [0.05, 8.09, 16.37], [3.55, 10.67, 16.37], [-2.25, 4.28, 16.42], [-5.75, 6.97, 16.42], [-0.15, 0.99, 17.95], [3.36, 10.26, 17.95], [0.12, 12.2, 18.0], [-3.39, 6.55, 18.0], [-2.15, 4.69, 18.89], [-5.66, 6.57, 18.89], [1.06, 10.32, 19.1], [4.57, 8.44, 19.1], [-1.2, 2.8, 19.99], [2.3, 8.45, 19.99], [-0.94, 6.51, 20.04], [2.57, 12.25, 20.04], [1.16, 10.72, 21.57], [4.66, 8.03, 21.57], [-1.13, 6.92, 21.62], [2.37, 11.84, 21.62], [3.64, 10.97, 22.2], [0.13, 7.78, 22.2], [-1.04, 2.6, 22.42], [2.47, 8.66, 22.42], [-1.37, 5.65, 22.58], [-4.88, 5.61, 22.58], [4.34, 9.36, 24.21], [0.83, 9.4, 24.21], [-3.01, 4.91, 24.37], [0.5, 13.85, 24.37], [-0.67, 4.03, 24.58], [-4.18, 7.22, 24.58], [4.1, 8.09, 25.16], [0.59, 10.67, 25.16], [1.8, 11.78, 25.21], [-1.7, 6.97, 25.21], [3.89, 8.47, 26.75], [0.4, 10.24, 26.72], [-2.82, 4.66, 26.8], [0.64, 14.08, 26.81], [1.92, 12.26, 27.64], [-1.61, 6.53, 27.66], [-1.98, 2.79, 28.02], [1.62, 8.43, 27.81], [2.7, 10.38, 28.82], [-0.53, 1.03, 28.7], [-3.77, 6.56, 29.0], [-0.56, 4.65, 28.94], [-1.88, 3.2, 30.66], [2.04, 8.1, 31.37], [-4.11, 6.96, 30.58], [-0.56, 4.21, 30.55], [0.28, 10.96, 31.3], [4.19, 7.8, 29.86], [2.63, 10.64, 31.19], [-0.66, 0.85, 30.94], [-4.52, 5.61, 31.38], [-0.6, 5.56, 31.45], [-0.37, 0.54, 53.63], [-5.04, 8.04, 53.58], [-5.04, 8.04, 51.22], [-0.37, 0.54, 51.24], [-2.7, 8.04, 48.76], [-5.04, 8.04, 48.76], [-5.04, 8.04, 46.28], [1.97, 3.04, 46.28], [-0.36, 0.54, 43.79], [-5.04, 8.04, 43.79], [-5.04, 8.04, 41.31], [-5.04, 5.54, 41.31], [-0.36, 0.54, 38.83], [-5.04, 8.04, 38.83], [-5.01, 7.99, 36.38], [-0.37, 0.55, 36.37], [-0.36, 0.51, 34.14], [-5.06, 8.08, 33.99], [1.97, 3.04, 53.63], [-2.7, 10.54, 53.58], [-2.7, 10.54, 51.22], [1.97, 3.04, 51.24], [-0.36, 10.54, 48.76], [-2.7, 10.54, 48.76], [-2.7, 10.54, 46.28], [4.31, 5.54, 46.28], [1.97, 3.04, 43.79], [-2.7, 10.54, 43.79], [-2.7, 10.54, 41.31], [-2.7, 8.04, 41.31], [1.97, 3.04, 38.83], [-2.7, 10.54, 38.83], [-2.68, 10.57, 36.34], [1.98, 3.04, 36.34], [1.92, 3.04, 34.08], [-2.77, 10.56, 33.58], [4.31, 5.54, 53.63], [-0.37, 13.04, 53.58], [-0.36, 13.04, 51.22], [4.31, 5.54, 51.24], [-5.04, 5.54, 48.76], [-0.36, 13.04, 48.76], [-0.36, 13.04, 46.28], [-0.36, 0.54, 46.28], [4.31, 5.54, 43.79], [-0.36, 13.04, 43.79], [-0.36, 13.04, 41.31], [-0.36, 10.54, 41.31], [4.31, 5.54, 38.83], [-0.36, 13.04, 38.83], [-0.38, 12.98, 36.31], [4.31, 5.54, 36.44], [4.26, 5.57, 33.52], [-0.38, 13.04, 34.01], [-5.04, 5.54, 53.63], [-2.7, 5.54, 53.58], [-2.7, 5.54, 51.22], [-5.04, 5.54, 51.24], [-0.36, 5.54, 48.76], [-2.7, 5.54, 48.76], [-2.7, 5.54, 46.28], [-2.7, 8.04, 46.28], [-5.04, 5.54, 43.79], [-2.7, 5.54, 43.79], [-2.7, 5.54, 41.31], [-2.7, 3.04, 41.31], [-5.04, 5.54, 38.83], [-2.7, 5.54, 38.83], [-2.7, 5.57, 36.33], [-5.05, 5.55, 36.39], [-5.02, 5.61, 33.72], [-2.7, 5.53, 34.06], [-2.7, 8.04, 53.63], [-0.37, 8.04, 53.58], [-0.36, 8.04, 51.22], [-2.7, 8.04, 51.24], [1.97, 8.04, 48.76], [-0.36, 8.04, 48.76], [-0.36, 8.04, 46.28], [-0.36, 10.54, 46.28], [-2.7, 8.04, 43.79], [-0.36, 8.04, 43.79], [-0.36, 8.04, 41.31], [-0.36, 5.54, 41.31], [-2.7, 8.04, 38.83], [-0.36, 8.04, 38.83], [-0.37, 8.04, 36.31], [-2.69, 8.09, 36.28], [-2.75, 8.02, 33.8], [-0.37, 8.07, 33.57], [-0.37, 10.54, 53.63], [1.97, 10.54, 53.58], [1.97, 10.54, 51.22], [-0.37, 10.54, 51.24], [-2.7, 3.04, 48.76], [1.97, 10.54, 48.76], [1.97, 10.54, 46.28], [-5.04, 5.54, 46.28], [-0.36, 10.54, 43.79], [1.97, 10.54, 43.79], [1.97, 10.54, 41.31], [1.97, 8.04, 41.31], [-0.36, 10.54, 38.83], [1.97, 10.54, 38.83], [1.95, 10.55, 36.32], [-0.37, 10.53, 36.23], [-0.35, 10.66, 33.68], [2.04, 10.56, 33.7], [-2.7, 3.04, 53.63], [-0.37, 3.04, 53.58], [-0.36, 3.04, 51.22], [-2.7, 3.04, 51.24], [1.97, 3.04, 48.76], [-0.36, 3.04, 48.76], [-0.36, 3.04, 46.28], [-0.36, 5.54, 46.28], [-2.7, 3.04, 43.79], [-0.36, 3.04, 43.79], [-0.36, 3.04, 41.31], [-0.36, 0.54, 41.31], [-2.7, 3.04, 38.83], [-0.36, 3.04, 38.83], [-0.37, 3.07, 36.43], [-2.71, 3.03, 36.33], [-2.64, 3.03, 34.05], [-0.36, 3.01, 34.05], [-0.37, 5.54, 53.63], [1.97, 5.54, 53.58], [1.97, 5.54, 51.22], [-0.37, 5.54, 51.24], [4.31, 5.54, 48.76], [1.97, 5.54, 48.76], [1.97, 5.54, 46.28], [1.97, 8.04, 46.28], [-0.36, 5.54, 43.79], [1.97, 5.54, 43.79], [1.97, 5.54, 41.31], [1.97, 3.04, 41.31], [-0.36, 5.54, 38.83], [1.97, 5.54, 38.83], [1.98, 5.57, 36.33], [-0.37, 5.57, 36.39], [-0.37, 5.45, 33.78], [1.95, 5.54, 34.06], [1.97, 8.04, 53.63], [4.31, 8.04, 53.58], [4.31, 8.04, 51.22], [1.97, 8.04, 51.24], [-0.36, 0.54, 48.76], [4.31, 8.04, 48.76], [4.31, 8.04, 46.28], [-2.7, 3.04, 46.28], [1.97, 8.04, 43.79], [4.31, 8.04, 43.79], [4.31, 8.04, 41.31], [4.31, 5.54, 41.31], [1.97, 8.04, 38.83], [4.31, 8.04, 38.83], [4.28, 7.98, 36.37], [1.96, 8.09, 36.28], [2.01, 8.0, 33.8], [4.35, 8.07, 33.88]], "largest_force_eV_per_A": 0.047}, "run_times": ["structure search with the learned potential PET-MAD and D3 (354 atoms): 929 s on 16 vCPUs (AMD EPYC).", "r²SCAN+rVV10 potentials and edges of a bulk crystal in our DFT code, 2 runs (2 to 32 atoms): 4 to 19 s each on 16 vCPUs (AMD EPYC, Intel Xeon).", "HSE06 band edges of a bulk crystal in our DFT code (32 atoms): 12 s on 60 vCPUs (AMD EPYC).", "HSE06 band edges of a bulk crystal in our DFT code (2 atoms): 8 s on 16 vCPUs (AMD EPYC).", "r²SCAN+rVV10 relaxation of a slab in our DFT code, 3 runs (162 to 354 atoms): 192 to 3,382 s each on 16 vCPUs (AMD EPYC, Intel Xeon).", "r²SCAN+rVV10 single point of a slab in our DFT code, 3 runs (162 to 354 atoms): 96 to 487 s each on 16 vCPUs (AMD EPYC, Intel Xeon)."]}